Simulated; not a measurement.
{"formula": "CaNi2Al3", "space_group": "P6/mmm", "property": "plasma frequency and Fermi velocity", "method": {"name": "r²SCAN", "program": "The DFT code and BoltzTraP2 26.3.1", "known_error": "In our tests on 28 metals, its plasma frequencies missed the measured ones by 13% in the median and were mostly too high, most of all in the magnets Fe and FeSn, at 1.7 and 2.6 times the measured."}, "notes": ["BoltzTraP2 interpolated the bands from 1012 irreducible k-points. The sums over the Fermi surface are at 300 K, without spin–orbit coupling. The plasma frequency is Drude's, unscreened. All electrons are taken to have one mean free path λ, which isn't calculated. Correlations that make electrons heavier are left out."], "structure": {"cell": {"a": 9.051, "c": 4.047}, "sites": [["Ca", "1a", 0, 0, 0], ["Ca", "2d", "1/3", "2/3", 0.5], ["Ni", "6l", 0.1792, 0.3584, 0], ["Al", "3f", 0.5, 0, 0], ["Al", "6k", 0.2979, 0, 0.5]], "relaxed_in": "r²SCAN", "starting_structure": "a guess, made by putting other elements into another crystal's structure, and relaxing or resizing it with learned potentials"}, "values": {"plasma_frequency_eV": 3.97, "rms_fermi_velocity_1e5_m_per_s": 4.85, "resistivity_times_mean_free_path_1e-16_ohm_m2": 16.5, "lowest_plasma_frequency_eV": 3.18, "highest_plasma_frequency_eV": 5.21, "resistivity_times_mean_free_path_along_best_axis_1e-16_ohm_m2": 10.9, "resistivity_times_mean_free_path_along_worst_axis_1e-16_ohm_m2": 22.2}, "ground_state": {"method": "r²SCAN", "program": "dft", "energy_above_hull_meV_per_atom": 23, "magnetic_order": "none"}, "notes_on_the_results": {"notes": ["The plasma frequency is 3.18 eV in the ab plane and 5.21 along c, with a root mean square of 3.97. On their own k-mesh, these sums have 0.41 states per eV and atom at the Fermi level.", "The resistivity times λ is 22.2 × 10⁻¹⁶ Ω m² in the ab plane and 10.9 along c, with a harmonic mean of 16.5."]}, "run_times": {"this_property": ["r²SCAN single point with band energies, 10 runs (18 atoms, 250 k-points): from 10 s (bands at 168 k-points) to 48 s (bands at 506 k-points) on 16 vCPUs, summing to 3.8 min.", "BoltzTraP2, band interpolation and Boltzmann transport, 5 runs (18 atoms): from 3 s (9 bands, 35 irreducible k-points) to 14 s (10 bands, 1,012 irreducible k-points) on 4 vCPUs (AMD EPYC), summing to 34 s.", "Together these used 63 vCPU-minutes."]}}